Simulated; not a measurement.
{"formula": "Rb5AgPoO2", "space_group": "P4/mmm", "property": "Bader charges", "method": {"name": "r²SCAN+rVV10, with Bader's analysis of the density", "program": "our DFT code", "known_error": "In our tests on over 100 crystals, our DFT code's and VASP's mean charges of an element differed by 0.01 e in the median, and by about 0.3 e at most, in perchlorates, where our DFT code's match a calculation with all the electrons."}, "notes": ["A Bader charge is not an oxidation state: in a salt it's usually smaller, and in an alloy it also counts how the atoms share the space.", "Our own script averages the atoms' charges, and gives any maximum of the density on a bond between two like atoms of a non-metal or metalloid to those atoms.", "The values leave out spin–orbit coupling.", "The remaining notes are on the crystal's structure and ground state.", "Nearly all the compounds of Po from which the hull is built are copies of like elements' compounds, so a missing competing phase is likelier than usual.", "r²SCAN+rVV10 puts Cu's and Ag's filled d levels too high, so such a compound's gap is typically 0.6 to 1.1 eV too narrow, and can close."], "values": {"mean_charges_e": {"Rb": 0.77, "Ag": 0.16, "Po": -1.43, "O": -1.28}, "mean_basin_volumes_Å3": {"Rb": 29.6, "Ag": 36.5, "Po": 65.4, "O": 17.9}}, "structure": {"cell": {"a": 5.646, "c": 9.576}, "sites": [["Rb", "1a", 0, 0, 0], ["Rb", "4i", 0, 0.5, 0.2647], ["Ag", "1b", 0, 0, 0.5], ["Po", "1c", 0.5, 0.5, 0], ["O", "2g", 0, 0, 0.2905]], "relaxed_in": "r²SCAN+rVV10", "starting_structure": "a guess, made by putting other elements into another crystal's structure, with its cell estimated from like compounds, by learned potentials and a fit to DFT's volumes"}, "ground_state": {"method": "r²SCAN+rVV10", "program": "our DFT code", "energy_above_hull_meV_per_atom": 0, "magnetic_order": "none"}, "notes_on_the_results": {"notes": ["The basins leave out 6% of the cell, where the density is under 0.001 electrons per bohr³."]}, "run_times": {"this_property": ["Our DFT code, r²SCAN+rVV10 single point with Bader charges (9 atoms, 128 k-points): 43 s on 4 vCPUs (Intel Xeon)."]}}